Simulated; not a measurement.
{"property": "segregation of a dopant, solute or vacancy to a planar fault", "host": "RuAl", "host_structure": "B2", "fault": "antiphase boundary on (1 1 0), with a shift of 1/2[1 -1 1]", "guest": "Hf on a site of Ru", "series": ["Guests on sites of Ru at the antiphase boundary on (1 1 0), with a shift of 1/2[1 -1 1] in B2 RuAl"], "definition": "A segregation energy is that of the cell with the guest at a site, less that with it at the reference, 11.6 Å from the fault's middle. A negative one means that the fault binds the guest. As the clean fault relaxed, its two sides moved 0.6 Å sideways from the ideal structure's.", "method": "r²SCAN in our DFT code, with plane waves and PAW, in a fixed periodic cell of 132 sites, in which the faults lie 23 Å apart and the guest 8.4 Å from its images. The learned potential PET-MAD, which knows no charge, relaxed 15 starts, with the guest or its neighbours pushed off each site. r²SCAN relaxed every atom, from each ideal site, keeping each start's symmetry. The plane waves faded out smoothly about a cutoff of 450 eV, with Gaussian smearing of 0.2 eV, and energies are taken to zero width. It was relaxed on 3×3×1 k-points, and its energy is on 9×8×2. Our DFT code's search for lower electronic states ran on each final structure, on the coarser mesh, and included magnetic ones. PBEsol and RPBE repeated the main sites as single points on r²SCAN's structures, at 360 and 360 eV. The structures were scaled by 0.998 for PBEsol and 1.013 for RPBE, which brings the pure host to that functional's own volume. As one of a random few per cent, r²SCAN's single points were repeated in VASP 6.6.1, at 520 eV and from our DFT code's moments, on the coarser mesh and with our DFT code's change to the finer one added. There is no spin–orbit coupling, and no vibration or temperature. Neighbours are listed out to 3.15 Å, or to 1.22 times the nearest one's distance if that is more.", "known_errors": "These segregation energies haven't been checked against measurements. Wider or longer cells, or denser k-meshes, moved the energies of ten substitutional solutes in nonmagnetic elemental metals by 0.005 eV (5%) on average, and at most by 0.02. Larger cells weren't tried in compounds. A search with three times the starts and no symmetry changed one of 13 cases drawn at random, none of them an interstitial, by over 0.01 eV. That was Ni in TiN, by 0.06, which can leave its site in several directions. A metal's expansion is an estimate, corrected by the finer mesh's stress and a guessed stiffness, and can differ by 0.05 Å from its relaxed structure's.", "segregation_energy_on_the_site_nearest_the_fault's_middle_eV": {"r2SCAN": 0.12, "PBEsol": 0.034, "RPBE": 0.042, "r2SCAN in VASP": 0.101}, "agreement": "The methods agree on the sign. They span 0.086, or 116% of their mean size.", "lowest_site_near_the_fault": {"height_ang": -5.28, "segregation_energy_eV": {"r2SCAN": -0.028, "PBEsol": -0.041, "RPBE": -0.032, "r2SCAN in VASP": -0.029}}, "sites": [{"height_ang": -0.97, "segregation_energy_eV": {"r2SCAN": 0.12, "PBEsol": 0.034, "RPBE": 0.042, "r2SCAN in VASP": 0.101}, "r2SCAN": {"without_the_guest": {"neighbours_ang": "2 Al at 2.578, 2 Al at 2.598, 2 Ru at 2.627, 2 Al at 2.670, 1 Al at 2.761, 2 Ru at 2.983, 1 Ru at 3.026, 1 Ru at 3.058"}, "neighbours_ang": "2 Ru at 2.679, 2 Al at 2.726, 1 Ru at 2.772, 3 Al at 2.809, 1 Al at 2.813, 1 Al at 2.921, 1 Ru at 2.967, 1 Ru at 2.975, 1 Ru at 2.997", "move_off_the_site_ang": 0.09, "segregation_on_the_coarser_mesh_eV": 0.147}}, {"height_ang": -3.16, "segregation_energy_eV": {"r2SCAN": 0.312, "PBEsol": 0.272, "RPBE": 0.276, "r2SCAN in VASP": 0.307}, "r2SCAN": {"without_the_guest": {"neighbours_ang": "2 Al at 2.525, 4 Al at 2.583, 2 Al at 2.588, 3 Ru at 2.983, 1 Ru at 2.998, 1 Ru at 3.026, 1 Ru at 3.058"}, "neighbours_ang": "3 Al at 2.771, 1 Al at 2.774, 2 Al at 2.782, 2 Al at 2.798, 2 Ru at 2.802, 1 Ru at 2.834, 1 Ru at 2.839, 1 Ru at 2.992, 1 Ru at 3.048", "move_off_the_site_ang": 0.07, "segregation_on_the_coarser_mesh_eV": 0.349}}, {"height_ang": -5.28, "segregation_energy_eV": {"r2SCAN": -0.028, "PBEsol": -0.041, "RPBE": -0.032, "r2SCAN in VASP": -0.029}, "r2SCAN": {"without_the_guest": {"neighbours_ang": "2 Al at 2.574, 4 Al at 2.580, 2 Al at 2.585, 3 Ru at 2.982, 2 Ru at 2.986, 1 Ru at 2.998"}, "neighbours_ang": "4 Al at 2.784, 4 Al at 2.797, 2 Ru at 2.819, 1 Ru at 2.841, 1 Ru at 2.849, 1 Ru at 2.881, 1 Ru at 2.892", "move_off_the_site_ang": 0.02, "segregation_on_the_coarser_mesh_eV": -0.035}}, {"height_ang": -9.5, "segregation_energy_eV": {"r2SCAN": -0.021}, "r2SCAN": {"without_the_guest": {"neighbours_ang": "8 Al at 2.584, 5 Ru at 2.982, 1 Ru at 2.985"}, "neighbours_ang": "4 Al at 2.787, 3 Al at 2.801, 1 Al at 2.804, 2 Ru at 2.814, 1 Ru at 2.853, 3 Ru at 2.862", "move_off_the_site_ang": 0.0, "segregation_on_the_coarser_mesh_eV": -0.039}}, {"height_ang": -11.61, "role": "the reference", "stands_at_eV": 0.0, "r2SCAN": {"without_the_guest": {"neighbours_ang": "8 Al at 2.583, 6 Ru at 2.983"}, "neighbours_ang": "4 Al at 2.785, 4 Al at 2.800, 2 Ru at 2.819, 2 Ru at 2.859, 2 Ru at 2.864", "move_off_the_site_ang": 0.0}}], "relaxation_volume_at_the_reference_from_the_cell's_pressure_r2SCAN_ang3": 9.8, "clean_fault_r2SCAN": {"energy_mJ_per_m2": 610, "expansion_along_the_normal_ang": 0.17, "volume_for_each_site_ang3": 13.37}, "perfect_crystal_r2SCAN": {"space_group": "Pm-3m (221)", "unstrained_cell_to_which_the_indices_refer": {"a_ang": 2.983, "b_ang": 2.983, "c_ang": 2.983, "alpha": 90.0, "beta": 90.0, "gamma": 90.0}, "bulk_modulus_at_fixed_shape_and_sites_GPa": 220}, "structures_r2SCAN": {"about": "The atoms are those nearest the guest, in Å from it, with z along the fault's normal.", "cell_ang": [[0.0, 8.438, 0.0], [-8.95, 0.0, 0.0], [-1.492, 0.559, 23.374]], "at_a_height_of_-0.97_ang": ["Hf 0.000 0.000 0.000", "Ru 1.523 0.451 2.157", "Ru -1.528 0.448 2.156", "Al -1.630 2.183 -0.042", "Al 1.636 2.182 -0.041", "Ru 0.003 1.928 -1.992", "Al -1.596 -0.124 -2.306", "Al 1.601 -0.125 -2.305", "Al -1.612 -2.298 -0.136", "Al 1.619 -2.296 -0.135", "Al -0.001 -1.678 2.391", "Ru -2.965 -0.101 -0.023", "Ru 2.974 -0.100 -0.018", "Ru 0.002 -2.167 -2.070", "Al -0.003 2.510 2.280", "Al 2.974 -1.671 2.294", "Al -2.982 -1.668 2.293", "Ru 0.004 4.156 0.046", "Ru -2.981 2.009 -2.162", "Ru 2.985 2.009 -2.161", "Ru 0.003 -0.097 -4.269", "Ru -2.997 -2.238 -2.197", "Ru 3.003 -2.236 -2.195", "Al -0.004 0.468 4.336", "Al 3.001 2.566 2.325", "Al -3.005 2.563 2.325", "Ru 1.481 -3.770 2.153", "Ru -1.483 -3.769 2.155"], "at_the_reference": ["Hf 0.000 0.000 0.000", "Al -1.605 2.276 0.000", "Al -1.606 -2.275 0.000", "Al 1.606 2.275 0.000", "Al 1.605 -2.276 0.000", "Al -1.603 -0.002 2.295", "Al 1.603 0.002 -2.295", "Al -1.605 0.002 -2.297", "Al 1.605 -0.002 2.297", "Ru 2.819 0.000 0.002", "Ru -2.819 0.000 -0.002", "Ru -0.003 -2.017 -2.026", "Ru 0.003 2.017 2.026", "Ru -0.003 2.023 -2.027", "Ru 0.003 -2.023 2.027", "Ru 0.000 -4.219 0.000", "Ru -2.990 2.109 2.121", "Ru 2.990 -2.109 -2.121", "Ru -2.990 -2.115 2.121", "Ru 2.990 2.115 -2.121", "Ru 2.995 2.108 2.122", "Ru -2.995 -2.108 -2.122", "Ru -2.994 2.115 -2.123", "Ru 2.994 -2.115 2.123", "Ru -0.003 0.001 -4.254", "Ru 0.003 -0.001 4.254"]}, "run_times": ["r²SCAN relaxation of the perfect crystal, in our DFT code (2 atoms): 15 s on 8 vCPUs (AMD EPYC).", "a search of a boundary's structures on the learned potential PET-MAD (22 atoms): 35 s on 16 vCPUs (Intel Xeon).", "r²SCAN relaxation of a fault, with single points of it and of the perfect crystal, in our DFT code (22 atoms): 581 s on 16 vCPUs (AMD EPYC).", "a search of a guest's sites and forms on the learned potential PET-MAD (132 atoms): 53 s on 16 vCPUs (AMD EPYC).", "r²SCAN runs of the wide cell without a guest, in our DFT code, 2 runs (132 atoms): 232 to 456 s each on 16 vCPUs (AMD EPYC).", "r²SCAN relaxation and single point of a guest at one site, in our DFT code, 5 runs (132 atoms): 1,293 to 1,890 s each on 16 vCPUs (AMD EPYC, Intel Xeon).", "PBEsol search for the perfect crystal's volume, in our DFT code (2 atoms): 6 s on 8 vCPUs (AMD EPYC).", "PBEsol single points on r²SCAN's structures, in our DFT code, 4 runs (132 atoms): 446 to 660 s each on 16 vCPUs (AMD EPYC, Intel Xeon).", "RPBE search for the perfect crystal's volume, in our DFT code (2 atoms): 9 s on 8 vCPUs (AMD EPYC).", "RPBE single points on r²SCAN's structures, in our DFT code, 4 runs (132 atoms): 458 to 678 s each on 16 vCPUs (AMD EPYC, Intel Xeon)."]}